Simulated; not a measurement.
{"formula": "Ca3Cu7Ge4", "space_group": "Imm2", "property": "Bader charges", "method": {"name": "r²SCAN, with Bader's analysis of the density", "program": "our DFT code", "known_error": "In our tests on over 100 crystals, our DFT code's and VASP's mean charges of an element differed by 0.01 e in the median, and by about 0.3 e at most, in perchlorates, where our DFT code's match a calculation with all the electrons."}, "notes": ["Sites are numbered by element in the order of the structure's list, and are given only where an element's atoms differ by 0.05 e or more.", "A Bader charge is not an oxidation state: in a salt it's usually smaller, and in an alloy it also counts how the atoms share the space.", "Our own script averages the atoms' charges, and gives any maximum of the density on a bond between two like atoms of a non-metal or metalloid to those atoms.", "Electrons between the atoms, as in an electride, count as an atom's unless the density has a maximum there."], "values": {"mean_charges_e": {"Ca": 1.36, "Cu": -0.24, "Ge": -0.61}, "charges_of_unlike_sites_e": {"Cu1": -0.24, "Cu2": -0.17, "Cu3": -0.07, "Cu4": -0.26, "Cu5": -0.33, "Ge1": -0.57, "Ge2": -0.65}, "mean_basin_volumes_Å3": {"Ca": 12.9, "Cu": 15.6, "Ge": 21.1}}, "structure": {"cell": {"a": 4.18, "b": 12.51, "c": 8.886}, "sites": [["Ca", "2a", 0, 0, 0], ["Ca", "4d", 0, 0.2982, 0.0032], ["Cu", "2a", 0, 0, 0.4892], ["Cu", "2b", 0, 0.5, 0.1764], ["Cu", "2b", 0, 0.5, 0.8177], ["Cu", "4d", 0, 0.1105, 0.7215], ["Cu", "4d", 0, 0.3497, 0.6339], ["Ge", "4d", 0, 0.135, 0.2782], ["Ge", "4d", 0, 0.3392, 0.3525]], "relaxed_in": "r²SCAN", "starting_structure": "a guess, made by putting other elements into another crystal's structure, and relaxing or resizing it with learned potentials"}, "ground_state": {"method": "r²SCAN", "program": "our DFT code", "energy_above_hull_meV_per_atom": 62, "magnetic_order": "none"}, "run_times": {"this_property": ["Our DFT code, r²SCAN single point with Bader charges (14 atoms, 400 k-points): 29 s on 16 vCPUs (AMD EPYC)."]}}